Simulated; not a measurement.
{"material": "P-6m2 NbN(10-10) on P2₁3 FeSi(100)", "family": "metals on semiconductors and insulators", "design": {"substrate": "FeSi", "film": "NbN P-6m2", "fit": 1}, "method": "One abrupt interface between two stoichiometric slabs in vacuum, at 0 K, with the film strained to the substrate. Indices are on the axes of each space group's standard setting. Each crystal was relaxed beforehand in r²SCAN+rVV10 in VASP. The learned potential PET-MAD ranked its faces and endings, and with D3 chose the arrangement, and but for magnetic metals and some other magnets set the film's thinning and inner displacements and each slab's far face, which DFT holds as they are. r²SCAN+rVV10 in our DFT code (PAW, 480 eV, dipole correction) relaxed up to 6 Å on each side of the interface, and the same atoms of each slab alone, for up to three pairs of endings. The values are those of the pair with the highest work of separation less the cost of its two cuts, which is the potential's less what the bare slabs gain in DFT. Band edges are those of the unstrained bulk crystals in HSE06, plus any spin–orbit shift from r²SCAN in VASP, lined up by the atoms' potentials in each slab's middle, and followed to the interface along any field there.", "check_against_measurements": {"summary": "The barriers were compared with published measurements on 249 pairs, whatever face was measured and with a pair's two barriers related by its measured gap, and were 0.45 eV off for electrons and 0.53 for holes (root mean square), with the largest misses on wide gaps. Their differences between two substrates under one metal beat predicting none, though for electrons only narrowly without the gaps of over 5 eV, but those between two metals on one substrate didn't: they were 0.44 eV off against 0.38, though 70% of those measured at 0.2 eV or more had the right sign. The works were compared with those of 62 pairs, mostly from liquid drops on ceramics or glass and then raised by 28% (the median by which the solid metals' calculated surface energies exceed their liquids' measured surface tensions), and were 0.76 J/m² too high on average, most of all on nitrides, SiC and diamond, and their differences were worse than predicting none (1.04 against 0.54 J/m²). The dipole is unchecked. Where two metals' barriers were calculated to differ by 0.65 eV or more, the measured difference was typically a third of that, so a ranking of metals is the calculation's, and may not hold in real contacts. The 25 electron barriers that were calculated at 0.6 eV or less, with 1.5 eV or more for holes, were 0.5 eV too low on average. About a fifth of the library was added after this comparison: most of its magnets, ordered alloys and semimetals, every crystal of over 24 atoms, and those with Pr, Nd or a noble gas. Eleven electron barriers with those metals, seven of them Cr's, were then 0.77 eV off, or 0.43 without Cr on BN, which was 2.2 eV too low. Three more were stopped unfinished.", "properties": {"electron barrier": {"bar": "missed, with an error in a change of substrate of 0.63 eV, against a bar of 0.40 and 1.31 for predicting no change", "least_change_taken_as_resolved": "0.65 eV"}, "hole barrier": {"bar": "missed, with an error in a change of substrate of 0.80 eV, against a bar of 0.40 and 1.71 for predicting no change", "least_change_taken_as_resolved": "0.8 eV"}}, "failed": {"a barrier's change between two metals on one substrate": "an error of 0.44 eV, against a bar of 0.40 and 0.38 for predicting no change", "work of separation": "an error in a change of 1.04 J/m², against a bar of 0.45 and 0.54 for predicting no change"}}, "warnings": ["FeSi is taken to have no magnetic order, and so has no spin here, whether or not r²SCAN would give it a moment.", "Nothing tests how far the two crystals would react in time, or whether this interface could be grown. Other faces, endings or oxygen contents can give very different values."], "caution": "Some of these results are doubtful; see the notes after them.", "substrate": {"formula": "FeSi", "space_group": "P2_13", "lattice_lengths_A": [4.399, 4.399, 4.399], "face": "(100)", "cells_in_the_ending": 1, "outer_planes_before_relaxing": "FeSi, FeSi at 0.9 Å, FeSi at 2.2 Å", "on_the_relaxed_bare_face": "each element's outermost atom lies at a depth of 0.0 Å for Si and 0.0 Å for Fe", "hse06_gap_eV": 1.46, "r2scan_rvv10_gap_without_spin_orbit_coupling_eV": 0.33, "spin_orbit_coupling_included": false, "bare_ionisation_energy_eV": 5.31, "bare_electron_affinity_eV": 3.85}, "film": {"formula": "NbN", "space_group": "P-6m2", "lattice_lengths_A": [2.948, 2.948, 2.873], "face": "(10-10)", "cells_in_the_ending": 1, "outer_planes_before_relaxing": "N, Nb at 0.9 Å, N at 2.6 Å", "on_the_relaxed_bare_face": "each element's outermost atom lies at a depth of 0.0 Å for N and 0.6 Å for Nb", "note": "The lattice lengths are the unstrained crystal's, and the bare levels the strained film's.", "bare_work_function_eV": 5.55}, "fit": "9 cells of NbN(10-10) on 4 of FeSi(100), with [1-210] along [010], in 77.4 Å² and 266 atoms; the film is strained by +2.1% and −0.5% in the plane and −0.3% along its normal", "values": {"electron_barrier_eV": 0.8, "hole_barrier_eV": 0.66, "work_of_separation_J_per_m2": 2.59, "shortest_distance_across_A": 1.81, "interface_dipole_eV": 0.9}, "standard_errors": {}, "definitions": {"electron_barrier_eV": "The substrate's conduction edge less the Fermi level.", "hole_barrier_eV": "The Fermi level less the substrate's valence edge.", "work_of_separation_J_per_m2": "The energy to part the interface into two relaxed slabs, with the film still strained.", "shortest_distance_across_A": "The shortest distance between an atom of the substrate and one of the film.", "interface_dipole_eV": "How far joining raises the film's levels against the substrate's, from where a common vacuum level puts them."}, "search": ["the learned potential PET-MAD, with D3's dispersion, relaxed 32 placings, and has a work of separation of 2.88 J/m² for this one", "FeSi ends, before relaxing and in one cell of its face, in FeSi, FeSi at 0.9 Å, FeSi at 2.2 Å", "NbN ends, before relaxing and in one cell of its face, in N, Nb at 0.9 Å, N at 2.6 Å"], "other_endings": [], "bonding": "shortest distance across 1.81 Å (N–Fe, the film's atom first); contacts within 1.17 times their covalent radii and 0.7 Å of both atoms' shortest: N–Fe 9.0 per nm² at 1.81–2.20 Å, N–Si 5.2 per nm² at 1.84–2.04 Å, Nb–Fe 6.5 per nm² at 2.49–3.44 Å, Nb–Si 1.3 per nm² at 2.73 Å", "structure": {"cell_A": [[8.797, 0.0, 0.0], [0.0, 8.797, 0.0], [0.0, 0.0, 50.4]], "symbols": "Fe Si Si Fe Fe Si Si Fe Fe Si Si Fe Fe Si Si Fe Fe Si Si Fe Fe Si Si Fe Fe Si Si Fe Fe Si Si Fe Fe Si Si Fe Fe Si Si Fe Fe Si Si Fe Fe Si Si Fe Fe Si Si Fe Fe Si Si Fe Fe Si Si Fe Fe Si Si Fe Fe Si Si Fe Fe Si Si Fe Fe Si Si Fe Fe Si Si Fe Fe Si Si Fe Fe Si Si Fe Fe Si Si Fe Fe Si Si Fe Fe Si Si Fe Fe Si Si Fe Fe Si Si Fe Fe Si Si Fe Fe Si Si Fe Fe Si Si Fe Fe Si Si Fe Fe Si Si Fe Fe Si Si Fe Fe Si Si Fe Fe Si Si Fe Fe Si Si Fe Fe Si Si Fe Fe Si Si Fe Fe Si Si Fe Fe Si Si Fe Fe Si Si Fe Fe Si Si Fe Fe Si Si Fe Fe Si Si Fe Nb N Nb N Nb N Nb N Nb N Nb N Nb N Nb N Nb N Nb N Nb N Nb N Nb N Nb N Nb N Nb N Nb N Nb N Nb N Nb N Nb N Nb N Nb N Nb N Nb N Nb N Nb N Nb N Nb N Nb N Nb N Nb N Nb N Nb N Nb N Nb N Nb N Nb N Nb N Nb N Nb N Nb N Nb N Nb N Nb N", "substrate_atoms": 176, "positions_from_the_learned_potential_A": [[1.69, 2.61, 7.6], [3.88, 1.78, 7.57], [1.8, 0.4, 8.23], [3.94, 3.94, 8.44], [0.48, 1.69, 9.67], [2.6, 2.6, 9.71], [0.4, 3.99, 10.54], [2.69, 0.49, 10.63], [1.71, 2.69, 11.83], [3.99, 1.8, 11.92], [1.8, 0.4, 12.72], [3.9, 3.9, 12.81], [0.5, 1.7, 14.02], [2.6, 2.6, 14.12], [0.4, 4.0, 14.92], [2.7, 0.5, 15.01], [1.7, 2.7, 16.22], [4.0, 1.8, 16.32], [1.8, 0.4, 17.12], [3.9, 3.9, 17.21], [0.5, 1.7, 18.42], [2.6, 2.6, 18.51], [0.4, 4.0, 19.32], [2.7, 0.5, 19.41], [1.7, 2.7, 20.62], [4.0, 1.8, 20.71], [1.8, 0.4, 21.52], [3.9, 3.9, 21.61], [0.5, 1.7, 22.82], [2.6, 2.6, 22.91], [0.4, 4.0, 23.72], [2.7, 0.5, 23.81], [1.7, 2.7, 25.02], [4.0, 1.8, 25.11], [1.79, 0.39, 25.91], [3.89, 3.9, 25.98], [0.5, 1.69, 27.2], [2.6, 2.57, 27.25], [0.38, 4.01, 28.05], [2.7, 0.47, 28.24], [1.66, 2.7, 29.29], [3.97, 1.89, 29.44], [1.79, 0.65, 30.3], [3.92, 3.97, 30.36], [1.69, 7.01, 7.6], [3.88, 6.18, 7.57], [1.8, 4.8, 8.23], [3.94, 8.34, 8.44], [0.48, 6.09, 9.67], [2.6, 7.0, 9.71], [0.4, 8.39, 10.54], [2.69, 4.89, 10.63], [1.71, 7.09, 11.83], [3.99, 6.2, 11.92], [1.8, 4.8, 12.72], [3.9, 8.3, 12.81], [0.5, 6.1, 14.02], [2.6, 7.0, 14.12], [0.4, 8.4, 14.92], [2.7, 4.9, 15.01], [1.7, 7.09, 16.22], [4.0, 6.2, 16.32], [1.8, 4.8, 17.12], [3.9, 8.3, 17.21], [0.5, 6.1, 18.42], [2.6, 7.0, 18.51], [0.4, 8.4, 19.32], [2.7, 4.9, 19.41], [1.7, 7.09, 20.62], [4.0, 6.2, 20.71], [1.8, 4.8, 21.52], [3.9, 8.3, 21.61], [0.5, 6.1, 22.82], [2.6, 7.0, 22.91], [0.4, 8.4, 23.72], [2.7, 4.9, 23.81], [1.7, 7.09, 25.02], [4.0, 6.2, 25.11], [1.79, 4.82, 25.91], [3.9, 8.29, 26.03], [0.51, 6.14, 27.23], [2.6, 7.03, 27.39], [0.42, 8.4, 28.19], [2.69, 4.9, 28.16], [1.71, 7.11, 29.65], [4.08, 6.05, 29.43], [1.67, 4.76, 30.16], [3.97, 7.99, 30.37], [6.09, 2.61, 7.6], [8.28, 1.78, 7.57], [6.2, 0.4, 8.23], [8.34, 3.94, 8.44], [4.88, 1.69, 9.67], [7.0, 2.6, 9.71], [4.8, 3.99, 10.54], [7.09, 0.49, 10.63], [6.1, 2.69, 11.83], [8.39, 1.8, 11.92], [6.2, 0.4, 12.72], [8.3, 3.9, 12.81], [4.9, 1.7, 14.02], [7.0, 2.6, 14.12], [4.8, 4.0, 14.92], [7.09, 0.5, 15.01], [6.1, 2.7, 16.22], [8.4, 1.8, 16.32], [6.2, 0.4, 17.12], [8.3, 3.9, 17.21], [4.9, 1.7, 18.42], [7.0, 2.6, 18.51], [4.8, 4.0, 19.32], [7.09, 0.5, 19.41], [6.1, 2.7, 20.62], [8.4, 1.8, 20.71], [6.2, 0.4, 21.52], [8.3, 3.9, 21.61], [4.9, 1.7, 22.82], [7.0, 2.6, 22.91], [4.8, 4.0, 23.72], [7.09, 0.5, 23.81], [6.1, 2.7, 25.02], [8.4, 1.8, 25.11], [6.2, 0.39, 25.92], [8.3, 3.91, 25.98], [4.89, 1.68, 27.2], [7.02, 2.58, 27.27], [4.81, 3.96, 28.04], [7.11, 0.51, 28.24], [6.12, 2.67, 29.31], [8.37, 1.88, 29.6], [5.88, 0.58, 30.3], [8.25, 4.07, 30.32], [6.09, 7.01, 7.6], [8.28, 6.18, 7.57], [6.2, 4.8, 8.23], [8.34, 8.34, 8.44], [4.88, 6.09, 9.67], [7.0, 7.0, 9.71], [4.8, 8.39, 10.54], [7.09, 4.89, 10.63], [6.1, 7.09, 11.83], [8.39, 6.2, 11.92], [6.2, 4.8, 12.72], [8.3, 8.3, 12.81], [4.9, 6.1, 14.02], [7.0, 7.0, 14.12], [4.8, 8.4, 14.92], [7.09, 4.9, 15.01], [6.1, 7.09, 16.22], [8.4, 6.2, 16.32], [6.2, 4.8, 17.12], [8.3, 8.3, 17.21], [4.9, 6.1, 18.42], [7.0, 7.0, 18.51], [4.8, 8.4, 19.32], [7.09, 4.9, 19.41], [6.1, 7.09, 20.62], [8.4, 6.2, 20.71], [6.2, 4.8, 21.52], [8.3, 8.3, 21.61], [4.9, 6.1, 22.82], [7.0, 7.0, 22.91], [4.8, 8.4, 23.72], [7.09, 4.9, 23.81], [6.1, 7.09, 25.02], [8.4, 6.2, 25.11], [6.19, 4.81, 25.89], [8.31, 8.31, 26.03], [4.91, 6.1, 27.2], [7.01, 7.03, 27.33], [4.81, 8.36, 28.14], [7.11, 4.92, 28.11], [6.17, 7.04, 29.44], [8.38, 6.26, 29.52], [6.08, 4.77, 30.14], [8.23, 8.5, 30.49], [3.83, 5.74, 42.83], [2.37, 4.27, 42.01], [2.37, 5.74, 40.33], [0.9, 4.27, 39.47], [3.84, 5.74, 37.77], [2.37, 4.27, 36.92], [2.38, 5.73, 35.2], [0.92, 4.27, 34.35], [0.9, 5.77, 32.6], [2.44, 4.32, 31.82], [6.77, 5.74, 42.83], [5.3, 4.27, 42.01], [5.3, 5.74, 40.33], [3.83, 4.27, 39.47], [6.77, 5.74, 37.77], [5.31, 4.27, 36.92], [5.3, 5.73, 35.2], [3.83, 4.26, 34.35], [3.84, 5.79, 32.64], [5.23, 4.28, 31.88], [0.9, 5.74, 42.83], [8.23, 4.27, 42.01], [8.23, 5.74, 40.33], [6.77, 4.27, 39.47], [0.9, 5.74, 37.77], [8.24, 4.27, 36.92], [8.24, 5.73, 35.21], [6.75, 4.27, 34.35], [6.78, 5.76, 32.6], [8.25, 4.28, 32.12], [3.83, 2.81, 42.83], [2.37, 1.34, 42.01], [2.37, 2.81, 40.33], [0.9, 1.34, 39.47], [3.84, 2.81, 37.77], [2.37, 1.34, 36.92], [2.37, 2.81, 35.21], [0.91, 1.36, 34.38], [0.89, 2.8, 32.6], [2.32, 1.25, 31.92], [6.77, 2.81, 42.83], [5.3, 1.34, 42.01], [5.3, 2.81, 40.33], [3.83, 1.34, 39.47], [6.77, 2.81, 37.77], [5.31, 1.34, 36.92], [5.3, 2.81, 35.21], [3.84, 1.35, 34.4], [3.84, 2.79, 32.65], [5.39, 1.27, 31.98], [0.9, 2.81, 42.83], [8.23, 1.34, 42.01], [8.23, 2.81, 40.33], [6.77, 1.34, 39.47], [0.9, 2.81, 37.77], [8.24, 1.34, 36.92], [8.24, 2.82, 35.21], [6.77, 1.36, 34.4], [6.79, 2.8, 32.61], [8.24, 1.23, 31.97], [3.83, 8.68, 42.83], [2.37, 7.21, 42.01], [2.37, 8.67, 40.33], [0.9, 7.2, 39.47], [3.84, 8.67, 37.77], [2.37, 7.2, 36.92], [2.37, 8.67, 35.25], [0.92, 7.18, 34.39], [0.89, 8.65, 32.74], [2.42, 7.27, 31.78], [6.77, 8.68, 42.83], [5.3, 7.21, 42.01], [5.3, 8.67, 40.33], [3.83, 7.2, 39.47], [6.77, 8.67, 37.77], [5.31, 7.2, 36.92], [5.3, 8.67, 35.25], [3.83, 7.21, 34.4], [3.84, 8.68, 32.75], [5.21, 7.29, 31.9], [0.9, 8.68, 42.83], [8.23, 7.21, 42.01], [8.23, 8.67, 40.33], [6.77, 7.2, 39.47], [0.9, 8.67, 37.77], [8.24, 7.2, 36.92], [8.24, 8.67, 35.25], [6.76, 7.18, 34.4], [6.79, 8.65, 32.76], [8.24, 7.26, 32.02]], "relaxed_positions_A": [[1.69, 2.61, 7.6], [3.88, 1.78, 7.57], [1.8, 0.4, 8.23], [3.94, 3.94, 8.44], [0.48, 1.69, 9.67], [2.6, 2.6, 9.71], [0.4, 3.99, 10.54], [2.69, 0.49, 10.63], [1.71, 2.69, 11.83], [3.99, 1.8, 11.92], [1.8, 0.4, 12.72], [3.9, 3.9, 12.81], [0.5, 1.7, 14.02], [2.6, 2.6, 14.12], [0.4, 4.0, 14.92], [2.7, 0.5, 15.01], [1.7, 2.7, 16.22], [4.0, 1.8, 16.32], [1.8, 0.4, 17.12], [3.9, 3.9, 17.21], [0.5, 1.7, 18.42], [2.6, 2.6, 18.51], [0.4, 4.0, 19.32], [2.7, 0.5, 19.41], [1.7, 2.7, 20.62], [4.0, 1.8, 20.71], [1.8, 0.4, 21.52], [3.9, 3.9, 21.61], [0.5, 1.7, 22.82], [2.6, 2.6, 22.91], [0.4, 4.0, 23.72], [2.7, 0.5, 23.81], [1.7, 2.7, 25.02], [4.0, 1.8, 25.11], [1.79, 0.39, 25.92], [3.9, 3.9, 25.99], [0.49, 1.7, 27.2], [2.6, 2.59, 27.27], [0.39, 4.02, 28.08], [2.71, 0.49, 28.26], [1.67, 2.68, 29.31], [3.97, 1.9, 29.46], [1.73, 0.62, 30.31], [3.91, 3.95, 30.41], [1.69, 7.01, 7.6], [3.88, 6.18, 7.57], [1.8, 4.8, 8.23], [3.94, 8.34, 8.44], [0.48, 6.09, 9.67], [2.6, 7.0, 9.71], [0.4, 8.39, 10.54], [2.69, 4.89, 10.63], [1.71, 7.09, 11.83], [3.99, 6.2, 11.92], [1.8, 4.8, 12.72], [3.9, 8.3, 12.81], [0.5, 6.1, 14.02], [2.6, 7.0, 14.12], [0.4, 8.4, 14.92], [2.7, 4.9, 15.01], [1.7, 7.09, 16.22], [4.0, 6.2, 16.32], [1.8, 4.8, 17.12], [3.9, 8.3, 17.21], [0.5, 6.1, 18.42], [2.6, 7.0, 18.51], [0.4, 8.4, 19.32], [2.7, 4.9, 19.41], [1.7, 7.09, 20.62], [4.0, 6.2, 20.71], [1.8, 4.8, 21.52], [3.9, 8.3, 21.61], [0.5, 6.1, 22.82], [2.6, 7.0, 22.91], [0.4, 8.4, 23.72], [2.7, 4.9, 23.81], [1.7, 7.09, 25.02], [4.0, 6.2, 25.11], [1.79, 4.81, 25.91], [3.89, 8.3, 26.03], [0.51, 6.14, 27.23], [2.6, 7.03, 27.38], [0.4, 8.41, 28.18], [2.69, 4.9, 28.18], [1.7, 7.1, 29.58], [4.11, 6.02, 29.45], [1.67, 4.75, 30.2], [3.91, 7.92, 30.43], [6.09, 2.61, 7.6], [8.28, 1.78, 7.57], [6.2, 0.4, 8.23], [8.34, 3.94, 8.44], [4.88, 1.69, 9.67], [7.0, 2.6, 9.71], [4.8, 3.99, 10.54], [7.09, 0.49, 10.63], [6.1, 2.69, 11.83], [8.39, 1.8, 11.92], [6.2, 0.4, 12.72], [8.3, 3.9, 12.81], [4.9, 1.7, 14.02], [7.0, 2.6, 14.12], [4.8, 4.0, 14.92], [7.09, 0.5, 15.01], [6.1, 2.7, 16.22], [8.4, 1.8, 16.32], [6.2, 0.4, 17.12], [8.3, 3.9, 17.21], [4.9, 1.7, 18.42], [7.0, 2.6, 18.51], [4.8, 4.0, 19.32], [7.09, 0.5, 19.41], [6.1, 2.7, 20.62], [8.4, 1.8, 20.71], [6.2, 0.4, 21.52], [8.3, 3.9, 21.61], [4.9, 1.7, 22.82], [7.0, 2.6, 22.91], [4.8, 4.0, 23.72], [7.09, 0.5, 23.81], [6.1, 2.7, 25.02], [8.4, 1.8, 25.11], [6.2, 0.4, 25.92], [8.31, 3.91, 25.98], [4.89, 1.7, 27.2], [7.02, 2.6, 27.29], [4.82, 3.98, 28.05], [7.1, 0.52, 28.25], [6.1, 2.65, 29.33], [8.37, 1.88, 29.6], [5.88, 0.56, 30.33], [8.26, 4.09, 30.39], [6.09, 7.01, 7.6], [8.28, 6.18, 7.57], [6.2, 4.8, 8.23], [8.34, 8.34, 8.44], [4.88, 6.09, 9.67], [7.0, 7.0, 9.71], [4.8, 8.39, 10.54], [7.09, 4.89, 10.63], [6.1, 7.09, 11.83], [8.39, 6.2, 11.92], [6.2, 4.8, 12.72], [8.3, 8.3, 12.81], [4.9, 6.1, 14.02], [7.0, 7.0, 14.12], [4.8, 8.4, 14.92], [7.09, 4.9, 15.01], [6.1, 7.09, 16.22], [8.4, 6.2, 16.32], [6.2, 4.8, 17.12], [8.3, 8.3, 17.21], [4.9, 6.1, 18.42], [7.0, 7.0, 18.51], [4.8, 8.4, 19.32], [7.09, 4.9, 19.41], [6.1, 7.09, 20.62], [8.4, 6.2, 20.71], [6.2, 4.8, 21.52], [8.3, 8.3, 21.61], [4.9, 6.1, 22.82], [7.0, 7.0, 22.91], [4.8, 8.4, 23.72], [7.09, 4.9, 23.81], [6.1, 7.09, 25.02], [8.4, 6.2, 25.11], [6.2, 4.81, 25.91], [8.3, 8.31, 26.02], [4.89, 6.11, 27.19], [7.0, 7.03, 27.32], [4.81, 8.39, 28.14], [7.1, 4.92, 28.13], [6.15, 7.07, 29.4], [8.38, 6.24, 29.53], [6.08, 4.76, 30.18], [8.22, 8.47, 30.53], [3.82, 5.69, 42.89], [2.35, 4.22, 42.06], [2.35, 5.68, 40.38], [0.88, 4.22, 39.52], [3.82, 5.68, 37.82], [2.36, 4.22, 36.97], [2.36, 5.68, 35.26], [0.91, 4.21, 34.4], [0.88, 5.71, 32.66], [2.43, 4.29, 31.89], [6.75, 5.69, 42.89], [5.28, 4.22, 42.06], [5.28, 5.68, 40.38], [3.82, 4.22, 39.52], [6.75, 5.68, 37.82], [5.29, 4.22, 36.97], [5.28, 5.68, 35.26], [3.82, 4.22, 34.4], [3.82, 5.74, 32.7], [5.21, 4.24, 31.95], [0.88, 5.69, 42.89], [8.21, 4.22, 42.06], [8.21, 5.68, 40.38], [6.75, 4.22, 39.52], [0.89, 5.68, 37.82], [8.22, 4.22, 36.97], [8.22, 5.68, 35.26], [6.74, 4.21, 34.4], [6.76, 5.7, 32.66], [8.23, 4.18, 32.2], [3.82, 2.76, 42.89], [2.35, 1.29, 42.06], [2.35, 2.75, 40.38], [0.88, 1.28, 39.52], [3.82, 2.75, 37.82], [2.36, 1.28, 36.97], [2.36, 2.76, 35.26], [0.89, 1.3, 34.43], [0.89, 2.73, 32.67], [2.31, 1.19, 31.95], [6.75, 2.76, 42.89], [5.28, 1.29, 42.06], [5.28, 2.75, 40.38], [3.82, 1.28, 39.52], [6.75, 2.75, 37.82], [5.29, 1.28, 36.97], [5.28, 2.75, 35.26], [3.82, 1.3, 34.46], [3.83, 2.74, 32.69], [5.36, 1.21, 32.03], [0.88, 2.76, 42.89], [8.21, 1.29, 42.06], [8.21, 2.75, 40.38], [6.75, 1.28, 39.52], [0.89, 2.75, 37.82], [8.22, 1.28, 36.97], [8.22, 2.75, 35.26], [6.75, 1.3, 34.44], [6.76, 2.73, 32.68], [8.22, 1.15, 32.06], [3.82, 8.62, 42.89], [2.35, 7.15, 42.06], [2.35, 8.62, 40.38], [0.88, 7.15, 39.52], [3.82, 8.62, 37.82], [2.36, 7.15, 36.97], [2.36, 8.62, 35.31], [0.9, 7.13, 34.43], [0.88, 8.59, 32.79], [2.43, 7.21, 31.89], [6.75, 8.62, 42.89], [5.28, 7.15, 42.06], [5.28, 8.62, 40.38], [3.82, 7.15, 39.52], [6.75, 8.62, 37.82], [5.29, 7.15, 36.97], [5.28, 8.62, 35.31], [3.81, 7.15, 34.46], [3.82, 8.63, 32.81], [5.18, 7.23, 32.01], [0.88, 8.62, 42.89], [8.21, 7.15, 42.06], [8.21, 8.62, 40.38], [6.75, 7.15, 39.52], [0.89, 8.62, 37.82], [8.22, 7.15, 36.97], [8.22, 8.61, 35.3], [6.74, 7.13, 34.44], [6.76, 8.59, 32.8], [8.22, 7.22, 32.08]], "largest_force_eV_per_A": 0.069}, "notes_on_the_results": {"known_limit": "Against measurements of liquid metals on crystals with a gap, this method's works of separation did worse than predicting no change. They are those of ideal, clean faces, and can be many times the measured ones, above all on diamond, SiC and nitrides. ", "warnings": ["Alone, the slab of FeSi has states deep in its gap, as a face that isn't fully reconstructed does. Its bare levels, the dipole and the work may therefore be far from a real surface's, and so may the line-up where the crystals hardly bond."]}, "run_times": ["structure search with the learned potential PET-MAD and D3 (266 atoms): 446 s on 16 vCPUs (AMD EPYC).", "r²SCAN+rVV10 potentials and edges of a bulk crystal in our DFT code (8 atoms): 6 s on 16 vCPUs (AMD EPYC).", "HSE06 band edges of a bulk crystal in our DFT code (8 atoms): 10 s on 16 vCPUs (AMD EPYC).", "r²SCAN+rVV10 relaxation of a slab in our DFT code, 3 runs (90 to 266 atoms): 86 to 1,086 s each on 16 vCPUs (Intel Xeon).", "r²SCAN+rVV10 single point of a slab in our DFT code (266 atoms): 591 s on 60 vCPUs (Intel Xeon).", "r²SCAN+rVV10 single point of a slab in our DFT code, 2 runs (90 to 176 atoms): 65 to 325 s each on 16 vCPUs (Intel Xeon)."]}